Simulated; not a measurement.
{"subject": "Diffusion of Si along the coincidence interface of Rh(111) with Al-terminated α-Al2O3(0001)", "series": ["Solutes and the host's own atoms diffusing along the coincidence interface of Rh(111) with Al-terminated α-Al2O3(0001), in which the moving element changes", "Diffusion of Si along interfaces of Rh (fcc), in which the liner or cap changes"], "method": "Plane-wave PAW r²SCAN, at a cutoff of 540 eV, with no spin–orbit coupling, zero-point energy, tunnelling or entropy. The periodic cell has 164 sites and one defect, 9.3 Å from its images. Its size is fixed, as are the atoms at its second interface, 15.2 Å away through the Rh and 9.7 Å on the other side. The perfect crystal's cell has 108 sites, and meshes that are about as dense. A learned potential proposed the defect's forms and the hops between them, some of several atoms at once, from 4.5 Å into the Rh, where heights are negative, to 1.0 Å beyond the interface. The guest wasn't tried on the sites of the Al2O3 or inside that, where it may lie lower. An optimiser of ours then relaxed on r²SCAN's forces the forms that might be lowest, and the forms and saddles of the lowest routes, aiming at 0.03 eV/Å, on 6 k-points and with a Gaussian smearing of 0.25 eV. Those runs had no spin. Hops in which atoms pass from site to site in a ring round the cell were left out. Each relaxed hop was traced from end to end, in steps that move no atom by more than about 1 Å, so a short one may have no points but its ends and its top. No frequencies were calculated. Each energy is a single point on 33 k-points, with a search for lower electronic states, extrapolated from a smearing of 0.15 eV. There the program solves a few k-points and interpolates to the rest, and the search's trials take a coarser mesh. The other methods are such single points on r²SCAN's deciding structures, on 33 k-points, scaled to their own volume of Rh: PBEsol (510 eV, lengths × 0.9943) and RPBE (510 eV, lengths × 1.0142). Lengths, charges and moments are r²SCAN's. A route is a chain of hops that carries Si on without end, at least partly along the named direction, and its migration barrier is its highest point over that defect's lowest form. A guest and its vacancy or extra atom travel together, within about half the cell's width, so routes on which they part are left out. Each activation energy counts from the lowest state in its own cell, so where the interface binds the mover it can have a higher one than the crystal and still carry more. An activation energy adds the cost of forming that defect from the lowest state of Si in the same cell, with the host's atoms taken from or given to the perfect crystal.", "known_errors": "In random cases without a gap, a second search, twice as hard and on another potential, changed the easiest direction's value by 0.03 eV on average (2% of the mean value), and by over 0.1 eV in 4 of 32, and the other direction's by 0.02 eV on average (1% of the mean value), and by over 0.1 eV in 3 of 32. In tests, mostly of metals' grain boundaries, a new search in a cell of about twice the area changed the easiest direction's value by 0.15 eV on average (8% of the mean value), and by over 0.1 eV in 7 of 12, and the other direction's by 0.13 eV on average (6% of the mean value), and by over 0.1 eV in 3 of 11. One ordered boundary or interface at 0 K isn't a real one, which is more disordered and has many routes.", "lab_check": "This sort missed its lab check, of activation energies along wires' interfaces. Differences between liners or caps were off by 0.39 eV, or 128% of their measured size. Real liners and caps are often amorphous, and ours are crystals.", "clean_interface": {"method": "r²SCAN", "surface_cells_of_wire_and_partner": [3, 1], "angle_between_their_shortest_lattice_vectors_deg": 30.0, "wire_strain_percent": 0, "partner_principal_strains_percent": [-2.2, -2.2], "wire_thickness_A": 15.2, "partner_thickness_A": 9.7, "wire_atoms_in_a_full_layer": 12, "wire_atoms_added_at_the_interface": 0, "wires_outer_layers": [{"atoms": 12, "spacing_from_the_partners_first_layer_A": 1.94}], "pairs_across_the_interface": {"Rh-Al": {"shortest_A": 2.54, "within_3.16_A": {"pairs_per_nm2": 16.0, "mean_A": 2.54}}, "Rh-O": {"shortest_A": 2.33, "within_2.5_A": {"pairs_per_nm2": 16.0, "mean_A": 2.33}}}, "work_of_separation_J_m2": 1.43, "work_of_parting_one_layer_within_the_wire_J_m2": 4.7, "found_by": "learned potentials' searches over translations and the number of the wire's atoms, with the lowest forms relaxed in r²SCAN. The orientation and termination were chosen, and the interface was kept sharp.", "works_between_the_materials": "They're of this form in a slab with the oxide's far face bare, since a second interface raises them."}, "in_the_perfect_crystal": [{"defect": "Si on a site", "searched": {"PET-MAD": {"starts": 5, "forms": 1}, "r²SCAN": {"forms": 1}}, "forms": [{"form": "A", "Si": {"neighbours_A": {"Rh": [2.66, 2.66, 2.66, 2.66, 2.66, 2.66, 2.66, 2.66, 2.66, 2.66, 2.66, 2.66]}, "next_atom_beyond_those_A": 3.8, "Voronoi_volume_A3": 13.3, "from_the_nearest_Rh_site_A": 0.0, "Bader_charge_e": 0.66}, "over_the_lowest_form_eV": {"r²SCAN": 0.0}}], "lowest_form_over_the_lowest_state_of_Si_here_eV": {"r²SCAN": 0.0, "PBEsol": 0.0, "RPBE": 0.0}}, {"defect": "Si in place of Rh, with one Rh vacancy", "searched": {"PET-MAD": {"starts": 20, "forms": 5, "paths": 9}, "r²SCAN": {"forms": 1, "paths": 2}}, "forms": [{"form": "A", "Si": {"neighbours_A": {"Rh": [2.6, 2.6, 2.6, 2.6, 2.66, 2.66, 2.68, 2.68, 2.68, 2.68, 2.69]}, "next_atom_beyond_those_A": 3.75, "Voronoi_volume_A3": 14.1, "from_the_nearest_Rh_site_A": 0.04, "Bader_charge_e": 0.65}, "emptiest_Rh_site_before_it_was_emptied": {"neighbours_A": {"Rh": [2.69, 2.69, 2.69, 2.69, 2.69, 2.69, 2.69, 2.69, 2.69, 2.69, 2.69, 2.69]}, "next_atom_beyond_those_A": 3.8, "Voronoi_volume_A3": 13.7}, "nearest_atom_to_that_site_now_A": 2.61, "Si_to_that_A": 2.65, "over_the_lowest_form_eV": {"r²SCAN": 0.0}}], "lowest_form_over_the_lowest_state_of_Si_here_eV": {"r²SCAN": 1.71, "PBEsol": 1.93, "RPBE": 1.59}, "main_hops": [{"hop": 1, "between_forms": ["A", "A"], "atoms_that_move_A": [["Si", 2.61]], "Si_at_the_top": {"neighbours_A": {"Rh": [2.32, 2.32, 2.32, 2.32]}, "next_atom_beyond_those_A": 2.95, "Voronoi_volume_A3": 16.3, "Bader_charge_e": 1.22}, "top_over_its_two_ends_eV": {"r²SCAN": [0.42, 0.42]}, "top_over_the_lowest_form_eV": {"r²SCAN": 0.42}}, {"hop": 2, "between_forms": ["A", "A"], "atoms_that_move_A": [["Rh", 2.55]], "Rh_at_the_top": {"neighbours_A": {"Si": [2.28], "Rh": [2.44, 2.51, 2.71, 2.71, 2.72]}, "next_atom_beyond_those_A": 3.19, "Voronoi_volume_A3": 17.2, "Bader_charge_e": -0.29}, "top_over_its_two_ends_eV": {"r²SCAN": [1.15, 1.15]}, "top_over_the_lowest_form_eV": {"r²SCAN": 1.15}}], "lowest_route_in_any_direction": {"hops_in_a_repeat": 4, "repeat_A": 2.69, "highest_hop": 2, "migration_barrier_eV": {"r²SCAN": 1.15, "PBEsol": 1.31, "RPBE": 1.03}}}, {"defect": "Si as an interstitial, or on a site beside an interstitial Rh atom", "not_calculated": "The learned potential put this defect's forms, and any routes that it found, over 1 eV above another's."}], "at_the_interface": [{"defect": "Si on a site", "searched": {"PET-MAD": {"starts": 20, "forms": 4}, "r²SCAN": {"forms": 4}}, "forms": [{"form": "A", "Si": {"height_A": -3.1, "neighbours_A": {"Rh": [2.58, 2.58, 2.58, 2.66, 2.66, 2.66, 2.66, 2.66, 2.66, 2.68, 2.68, 2.69]}, "next_atom_beyond_those_A": 3.8, "Voronoi_volume_A3": 13.1, "from_the_nearest_Rh_site_A": 0.05, "moment_muB": -0.0}, "over_the_lowest_form_eV": {"r²SCAN": 0.0}}, {"form": "B", "Si": {"height_A": -3.11, "neighbours_A": {"Rh": [2.59, 2.59, 2.59, 2.65, 2.66, 2.66, 2.66, 2.66, 2.66, 2.67, 2.67, 2.67]}, "next_atom_beyond_those_A": 3.81, "Voronoi_volume_A3": 13.1, "from_the_nearest_Rh_site_A": 0.05, "moment_muB": -0.0}, "over_the_lowest_form_eV": {"r²SCAN": 0.02}}], "lowest_form_over_the_lowest_state_of_Si_here_eV": {"r²SCAN": 0.0, "PBEsol": 0.0, "RPBE": 0.08}}, {"defect": "Si in place of Rh, with one Rh vacancy", "searched": {"PET-MAD": {"starts": 82, "forms": 50, "paths": 115}, "r²SCAN": {"forms": 8, "paths": 7, "further_tops_looked_at": 2}}, "forms": [{"form": "A", "Si": {"height_A": -3.1, "neighbours_A": {"Rh": [2.53, 2.54, 2.57, 2.6, 2.66, 2.67, 2.67, 2.67, 2.68, 2.68, 2.69]}, "next_atom_beyond_those_A": 3.76, "Voronoi_volume_A3": 13.8, "from_the_nearest_Rh_site_A": 0.07, "Bader_charge_e": 0.73, "moment_muB": -0.0}, "emptiest_Rh_site_before_it_was_emptied": {"height_A": -0.97, "neighbours_A": {"O": [2.33], "Al": [2.54], "Rh": [2.61, 2.61, 2.62, 2.62, 2.66, 2.67, 2.71, 2.84, 2.84]}, "next_atom_beyond_those_A": 3.47, "Voronoi_volume_A3": 13.5}, "nearest_atom_to_that_site_now_A": 2.37, "Si_to_that_A": 2.59, "over_the_lowest_form_eV": {"r²SCAN": 0.0}}, {"form": "B", "Si": {"height_A": -1.27, "neighbours_A": {"Rh": [2.43, 2.45, 2.47, 2.49, 2.58, 2.62, 2.66, 2.82], "O": [2.75], "Al": [2.77]}, "next_atom_beyond_those_A": 3.54, "Voronoi_volume_A3": 14.1, "from_the_nearest_Rh_site_A": 0.3, "Bader_charge_e": 0.68, "moment_muB": -0.0}, "emptiest_Rh_site_before_it_was_emptied": {"height_A": -0.97, "neighbours_A": {"O": [2.33], "Al": [2.54], "Rh": [2.61, 2.61, 2.62, 2.62, 2.66, 2.67, 2.71, 2.84, 2.84]}, "next_atom_beyond_those_A": 3.47, "Voronoi_volume_A3": 13.5}, "nearest_atom_to_that_site_now_A": 2.36, "Si_to_that_A": 2.6, "over_the_lowest_form_eV": {"r²SCAN": 0.1}}, {"form": "C", "Si": {"height_A": -1.27, "neighbours_A": {"Rh": [2.44, 2.45, 2.48, 2.49, 2.58, 2.63, 2.67, 2.81], "O": [2.73], "Al": [2.76]}, "next_atom_beyond_those_A": 3.54, "Voronoi_volume_A3": 14.0, "from_the_nearest_Rh_site_A": 0.3, "Bader_charge_e": 0.69, "moment_muB": -0.0}, "emptiest_Rh_site_before_it_was_emptied": {"height_A": -0.97, "neighbours_A": {"O": [2.33], "Al": [2.54], "Rh": [2.61, 2.61, 2.62, 2.62, 2.66, 2.67, 2.71, 2.84, 2.84]}, "next_atom_beyond_those_A": 3.47, "Voronoi_volume_A3": 13.5}, "nearest_atom_to_that_site_now_A": 2.37, "Si_to_that_A": 2.59, "over_the_lowest_form_eV": {"r²SCAN": 0.12}}, {"form": "D", "Si": {"height_A": -1.25, "neighbours_A": {"Rh": [2.42, 2.44, 2.47, 2.49, 2.53, 2.55, 2.61, 2.74], "Al": [2.7], "O": [2.71]}, "next_atom_beyond_those_A": 3.55, "Voronoi_volume_A3": 13.1, "from_the_nearest_Rh_site_A": 0.29, "Bader_charge_e": 0.68, "moment_muB": -0.0}, "emptiest_Rh_site_before_it_was_emptied": {"height_A": -0.97, "neighbours_A": {"O": [2.33], "Al": [2.54], "Rh": [2.61, 2.61, 2.62, 2.62, 2.66, 2.67, 2.71, 2.84, 2.84]}, "next_atom_beyond_those_A": 3.47, "Voronoi_volume_A3": 13.5}, "nearest_atom_to_that_site_now_A": 2.33, "Si_to_that_A": 2.9, "over_the_lowest_form_eV": {"r²SCAN": 0.13}}, {"form": "E", "Si": {"height_A": -1.25, "neighbours_A": {"Rh": [2.41, 2.44, 2.48, 2.49, 2.54, 2.56, 2.61, 2.74], "Al": [2.71], "O": [2.71]}, "next_atom_beyond_those_A": 3.55, "Voronoi_volume_A3": 13.1, "from_the_nearest_Rh_site_A": 0.29, "Bader_charge_e": 0.69, "moment_muB": -0.0}, "emptiest_Rh_site_before_it_was_emptied": {"height_A": -0.97, "neighbours_A": {"O": [2.33], "Al": [2.54], "Rh": [2.61, 2.61, 2.62, 2.62, 2.66, 2.67, 2.71, 2.84, 2.84]}, "next_atom_beyond_those_A": 3.47, "Voronoi_volume_A3": 13.5}, "nearest_atom_to_that_site_now_A": 2.35, "Si_to_that_A": 2.89, "over_the_lowest_form_eV": {"r²SCAN": 0.13}}, {"form": "F", "Si": {"height_A": -1.27, "neighbours_A": {"Rh": [2.42, 2.43, 2.48, 2.49, 2.53, 2.58, 2.83, 2.84], "O": [2.73], "Al": [2.8]}, "next_atom_beyond_those_A": 3.51, "Voronoi_volume_A3": 14.2, "from_the_nearest_Rh_site_A": 0.3, "Bader_charge_e": 0.72, "moment_muB": -0.0}, "emptiest_Rh_site_before_it_was_emptied": {"height_A": -0.97, "neighbours_A": {"O": [2.33], "Al": [2.54], "Rh": [2.61, 2.61, 2.62, 2.62, 2.66, 2.67, 2.71, 2.84, 2.84]}, "next_atom_beyond_those_A": 3.47, "Voronoi_volume_A3": 13.5}, "nearest_atom_to_that_site_now_A": 2.38, "Si_to_that_A": 2.62, "over_the_lowest_form_eV": {"r²SCAN": 0.15}}, {"form": "G", "Si": {"height_A": -1.27, "neighbours_A": {"Rh": [2.43, 2.43, 2.47, 2.49, 2.53, 2.58, 2.84, 2.85], "O": [2.73], "Al": [2.8]}, "next_atom_beyond_those_A": 3.51, "Voronoi_volume_A3": 14.2, "from_the_nearest_Rh_site_A": 0.3, "Bader_charge_e": 0.73, "moment_muB": -0.0}, "emptiest_Rh_site_before_it_was_emptied": {"height_A": -0.97, "neighbours_A": {"O": [2.33], "Al": [2.54], "Rh": [2.61, 2.61, 2.62, 2.62, 2.66, 2.67, 2.71, 2.84, 2.84]}, "next_atom_beyond_those_A": 3.47, "Voronoi_volume_A3": 13.5}, "nearest_atom_to_that_site_now_A": 2.37, "Si_to_that_A": 2.61, "over_the_lowest_form_eV": {"r²SCAN": 0.17}}], "lowest_form_over_the_lowest_state_of_Si_here_eV": {"r²SCAN": 1.06, "PBEsol": 1.1, "RPBE": 0.97}, "main_hops": [{"hop": 1, "between_forms": ["C", "G"], "atoms_that_move_A": [["Rh", 2.3]], "Rh_at_the_top": {"height_A": -0.75, "neighbours_A": {"Si": [2.26], "Rh": [2.48, 2.77], "O": [2.51, 2.52, 2.93], "Al": [2.8]}, "next_atom_beyond_those_A": 3.1, "Voronoi_volume_A3": 16.7, "Bader_charge_e": -0.11, "moment_muB": 0.81}, "top_over_its_two_ends_eV": {"r²SCAN": [0.86, 0.81]}, "top_over_the_lowest_form_eV": {"r²SCAN": 0.98}}, {"hop": 2, "between_forms": ["B", "F"], "atoms_that_move_A": [["Rh", 2.31]], "Rh_at_the_top": {"height_A": -0.82, "neighbours_A": {"Si": [2.27], "Rh": [2.45, 2.73], "O": [2.61, 2.62], "Al": [2.8]}, "next_atom_beyond_those_A": 3.06, "Voronoi_volume_A3": 16.9, "Bader_charge_e": -0.16, "moment_muB": 0.69}, "top_over_its_two_ends_eV": {"r²SCAN": [0.98, 0.92]}, "top_over_the_lowest_form_eV": {"r²SCAN": 1.07}}, {"hop": 3, "between_forms": ["D", "E"], "atoms_that_move_A": [["Si", 2.92]], "Si_at_the_top": {"height_A": -1.45, "neighbours_A": {"Rh": [2.19, 2.23, 2.39, 2.52, 2.53], "Al": [2.58]}, "next_atom_beyond_those_A": 3.23, "Voronoi_volume_A3": 15.5, "Bader_charge_e": 1.09, "moment_muB": -0.0}, "top_over_its_two_ends_eV": {"r²SCAN": [0.96, 0.96]}, "top_over_the_lowest_form_eV": {"r²SCAN": 1.09}}], "lowest_route_along_[-101]": {"hops_in_a_repeat": 10, "repeat_A": {"[-101]": 4.03, "[1-21]": 2.33}, "highest_hop": 3, "migration_barrier_eV": {"r²SCAN": 1.09, "PBEsol": 1.25, "RPBE": 0.92}}, "lowest_route_along_[1-21]": {"hops_in_a_repeat": 10, "repeat_A": {"[-101]": 4.03, "[1-21]": 2.33}, "highest_hop": 3, "migration_barrier_eV": {"r²SCAN": 1.09, "PBEsol": 1.25, "RPBE": 0.92}}}, {"defect": "Si as an interstitial, or on a site beside an interstitial Rh atom", "searched": {"PET-MAD": {"starts": 112, "forms": 17, "paths": 53}, "r²SCAN": {"forms": 2, "paths": 1}}, "forms": [{"form": "A", "Si": {"height_A": 0.52, "neighbours_A": {"O": [1.74, 1.74, 1.74]}, "next_atom_beyond_those_A": 2.34, "Voronoi_volume_A3": 8.7, "from_the_nearest_Rh_site_A": 2.12, "moment_muB": 0.0}, "over_the_lowest_form_eV": {"r²SCAN": 0.0}}, {"form": "B", "Si": {"height_A": 0.4, "neighbours_A": {"O": [1.78, 1.78, 1.78]}, "next_atom_beyond_those_A": 2.3, "Voronoi_volume_A3": 8.8, "from_the_nearest_Rh_site_A": 2.04, "moment_muB": 0.0}, "over_the_lowest_form_eV": {"r²SCAN": 1.35}}], "lowest_form_over_the_lowest_state_of_Si_here_eV": {"r²SCAN": 0.28, "PBEsol": 0.32, "RPBE": 0.0}, "main_hops": [{"hop": 1, "between_forms": ["A", "B"], "atoms_that_move_A": [["Si", 2.69]], "Si_at_the_top": {"height_A": 0.33, "neighbours_A": {"O": [1.66, 1.73]}, "next_atom_beyond_those_A": 2.14, "Voronoi_volume_A3": 9.1, "Bader_charge_e": 2.33, "moment_muB": 0.0}, "top_over_its_two_ends_eV": {"r²SCAN": [2.38, 1.02]}, "top_over_the_lowest_form_eV": {"r²SCAN": 2.38}}], "lowest_route_along_[-101]": {"hops_in_a_repeat": 2, "repeat_A": {"[-101]": 4.03, "[1-21]": 2.33}, "highest_hop": 1, "migration_barrier_eV": {"r²SCAN": 2.38, "PBEsol": 2.43, "RPBE": 2.14}}, "lowest_route_along_[1-21]": {"hops_in_a_repeat": 2, "repeat_A": {"[-101]": 4.03, "[1-21]": 2.33}, "highest_hop": 1, "migration_barrier_eV": {"r²SCAN": 2.38, "PBEsol": 2.43, "RPBE": 2.14}}}], "result": {"in the perfect crystal": {"carried_in_r²SCAN_by": "Si in place of Rh, with one Rh vacancy", "activation_energy_eV": {"r²SCAN": 2.86, "PBEsol": 3.24, "RPBE": 2.62}}, "along [-101]": {"carried_in_r²SCAN_by": "Si in place of Rh, with one Rh vacancy", "activation_energy_eV": {"r²SCAN": 2.15, "PBEsol": 2.34, "RPBE": 1.88}}, "along [1-21]": {"carried_in_r²SCAN_by": "Si in place of Rh, with one Rh vacancy", "activation_energy_eV": {"r²SCAN": 2.15, "PBEsol": 2.34, "RPBE": 1.88}}, "segregation_energy_eV_negative_if_bound": {"r²SCAN": -0.43, "PBEsol": -0.4, "RPBE": -0.47}, "easiest_top_over_the_lowest_state_in_the_perfect_crystal_eV": {"r²SCAN": 1.73, "PBEsol": 1.94, "RPBE": 1.42}, "easiest_direction_less_the_perfect_crystal_eV": {"r²SCAN": -0.7, "PBEsol": -0.9, "RPBE": -0.74}, "agreement": "The methods agree on the sign. In r²SCAN, PBEsol and RPBE the activation energy is lower along the interface. They span 0.20 eV, or 22% of the largest.", "with_the_segregation_energy_counted": {"about": "That difference plus the segregation energy is the change in the activation energy of the flux of Si, while it's dilute and in equilibrium with the perfect crystal. A strongly bound one soon fills its sites, and then gains less.", "easiest_direction_less_the_perfect_crystal_eV": {"r²SCAN": -1.13, "PBEsol": -1.3, "RPBE": -1.2}, "agreement": "The methods agree on the sign. In r²SCAN, PBEsol and RPBE that flux has a lower activation energy along the interface. They span 0.17 eV, or 13% of the largest."}, "log10_rates": {"about": "The common logarithm of (kT/h) exp(−E/kT), per second, with that activation energy as E. The prefactor is assumed, and entropies and correlation are left out, so it may be off by a few powers of ten.", "at_100_C": {"easiest direction": {"r²SCAN": -16.1, "PBEsol": -18.7, "RPBE": -12.5, "spread": 6.2}, "perfect crystal": {"r²SCAN": -25.7, "PBEsol": -30.9, "RPBE": -22.5, "spread": 8.4}}, "at_400_C": {"easiest direction": {"r²SCAN": -2.9, "PBEsol": -4.4, "RPBE": -0.9, "spread": 3.5}, "perfect crystal": {"r²SCAN": -8.3, "PBEsol": -11.1, "RPBE": -6.5, "spread": 4.6}}}}, "structures": {"of": "Si in place of Rh, with one Rh vacancy, at the interface, relaxed in r²SCAN", "cell_A": [[8.0621, 4.6546, 0.0], [-8.0621, 4.6546, 0.0], [0.0, 0.0, 24.9]], "interface_at_z_A": 12.45, "symbols": "O O O Al O O O Al O O O Al O O O Al Rh Rh Rh Rh Rh Rh Rh Rh Rh Rh Rh Rh Al O O O Al Al O O O Al Al O O O Al Al Al O O O Al Al O O O Al Al O O O Al Al Al O O O Al Al O O O Al Al O O O Al Al Al O O O Al Al O O O Al Al O O O Al Al Rh Rh Rh Rh Rh Rh Rh Rh Rh Rh Rh Rh Rh Rh Rh Rh Rh Rh Rh Rh Rh Rh Rh Rh Rh Rh Rh Rh Rh Rh Rh Rh Rh Rh Rh Rh Rh Rh Rh Rh Rh Rh Rh Rh Rh Rh Rh Rh Rh Rh Rh Rh Rh Rh Rh Rh Rh Rh Rh Rh Rh Rh Rh Rh Rh Rh Rh Rh Rh Rh Si", "lowest_form_A": [[1.31, 0.84, 20.36], [2.65, 3.04, 20.36], [0.08, 3.1, 20.36], [-1.34, 2.33, 20.96], [-2.72, 3.17, 20.36], [-1.38, 5.37, 20.36], [-3.95, 5.43, 20.36], [-5.37, 4.66, 20.96], [5.34, 3.17, 20.36], [6.68, 5.37, 20.36], [4.11, 5.43, 20.36], [2.69, 4.66, 20.96], [1.31, 5.5, 20.36], [2.65, 7.69, 20.36], [0.08, 7.76, 20.36], [-1.34, 6.98, 20.96], [1.34, 3.87, 23.28], [0.01, 1.55, 23.28], [2.69, 1.56, 23.28], [-2.7, 6.2, 23.28], [-4.02, 3.88, 23.28], [-1.34, 3.89, 23.28], [5.37, 6.2, 23.28], [4.04, 3.88, 23.28], [6.72, 3.89, 23.28], [1.34, 8.53, 23.28], [0.01, 6.2, 23.28], [2.69, 6.22, 23.28], [-0.02, 0.02, 13.43], [1.43, 3.8, 13.79], [0.03, 1.68, 13.81], [2.57, 1.51, 13.79], [-1.35, 2.31, 14.8], [1.34, 2.32, 15.04], [-1.33, 0.86, 16.0], [-0.08, 3.06, 15.97], [-2.6, 3.05, 16.0], [0.01, -0.01, 16.91], [-1.34, 2.32, 17.39], [0.02, 1.44, 18.19], [2.77, 1.62, 18.17], [1.25, 3.92, 18.18], [1.35, 2.33, 19.24], [0.0, 0.0, 19.49], [-3.94, 2.26, 13.3], [-2.6, 6.1, 13.8], [-4.0, 3.94, 13.78], [-1.48, 3.82, 13.79], [-5.36, 4.63, 14.76], [-2.69, 4.63, 15.03], [-5.37, 3.2, 15.96], [-4.12, 5.38, 15.95], [-6.63, 5.37, 15.96], [-4.03, 2.32, 16.9], [-5.37, 4.65, 17.38], [-4.01, 3.77, 18.18], [-1.25, 3.95, 18.19], [-2.79, 6.24, 18.18], [-2.69, 4.65, 19.24], [-4.03, 2.33, 19.49], [4.03, 2.32, 13.42], [5.47, 6.09, 13.88], [4.06, 3.99, 13.79], [6.6, 3.83, 13.79], [2.69, 4.66, 14.77], [5.38, 4.67, 15.05], [2.7, 3.19, 15.95], [3.93, 5.37, 15.99], [1.42, 5.38, 15.95], [4.03, 2.32, 16.9], [2.7, 4.66, 17.38], [4.05, 3.77, 18.18], [6.8, 3.94, 18.18], [5.27, 6.24, 18.19], [5.38, 4.65, 19.24], [4.03, 2.33, 19.49], [-0.02, 4.63, 13.41], [1.41, 8.45, 13.79], [0.03, 6.31, 13.79], [2.61, 6.19, 13.78], [-1.34, 6.97, 14.78], [1.35, 6.98, 15.02], [-1.34, 5.52, 15.96], [-0.08, 7.71, 15.96], [-2.61, 7.7, 15.96], [0.0, 4.65, 16.9], [-1.34, 6.98, 17.39], [0.02, 6.1, 18.18], [2.77, 6.28, 18.18], [1.24, 8.57, 18.18], [1.35, 6.98, 19.24], [0.0, 4.66, 19.49], [-1.35, 0.8, 0.55], [-2.68, 3.1, 0.55], [-0.02, 3.1, 0.55], [-0.0, 0.01, 2.72], [-1.35, 2.34, 2.75], [1.34, 2.34, 2.72], [-2.69, 1.56, 4.95], [-0.01, 1.57, 4.94], [2.68, 1.57, 4.93], [-1.35, 0.81, 7.16], [-2.68, 3.11, 7.16], [-0.03, 3.11, 7.16], [-0.03, 0.03, 9.34], [1.3, 2.35, 9.3], [-0.08, 1.62, 11.42], [2.58, 1.53, 11.5], [-5.38, 3.12, 0.55], [-6.71, 5.43, 0.55], [-4.05, 5.43, 0.55], [-4.03, 2.34, 2.72], [-5.38, 4.66, 2.75], [-2.69, 4.67, 2.72], [-6.72, 3.89, 4.95], [-4.04, 3.89, 4.93], [-1.35, 3.89, 4.94], [-5.38, 3.12, 7.15], [-6.73, 5.44, 7.14], [-4.05, 5.45, 7.14], [-3.98, 2.33, 9.36], [-5.39, 4.66, 9.32], [-2.7, 4.65, 9.31], [-6.66, 3.85, 11.5], [-4.05, 3.97, 11.49], [-1.47, 3.77, 11.43], [2.68, 3.12, 0.55], [1.35, 5.43, 0.55], [4.01, 5.43, 0.55], [4.03, 2.34, 2.72], [2.68, 4.66, 2.75], [5.37, 4.66, 2.72], [1.34, 3.89, 4.93], [4.03, 3.89, 4.94], [6.71, 3.89, 4.93], [2.68, 3.12, 7.15], [1.34, 5.44, 7.15], [4.02, 5.44, 7.15], [4.02, 2.35, 9.35], [2.7, 4.68, 9.33], [5.39, 4.76, 9.35], [1.39, 3.84, 11.49], [4.03, 4.03, 11.5], [6.6, 3.89, 11.49], [-1.35, 5.45, 0.55], [-2.68, 7.76, 0.55], [-0.01, 7.76, 0.55], [-0.01, 4.66, 2.72], [-1.35, 7.0, 2.75], [1.34, 6.99, 2.72], [-2.7, 6.22, 4.95], [-0.01, 6.21, 4.93], [2.68, 6.22, 4.93], [-1.35, 5.45, 7.14], [-2.7, 7.78, 7.15], [-0.02, 7.77, 7.14], [-0.03, 4.64, 9.34], [-1.36, 7.01, 9.33], [1.33, 7.0, 9.31], [-2.63, 6.17, 11.48], [-0.04, 6.31, 11.5], [2.59, 6.17, 11.49], [-1.38, 2.33, 9.35]], "top_of_the_easiest_route_A": [[1.31, 0.84, 20.36], [2.65, 3.04, 20.36], [0.08, 3.1, 20.36], [-1.34, 2.33, 20.96], [-2.72, 3.17, 20.36], [-1.38, 5.37, 20.36], [-3.95, 5.43, 20.36], [-5.37, 4.66, 20.96], [5.34, 3.17, 20.36], [6.68, 5.37, 20.36], [4.11, 5.43, 20.36], [2.69, 4.66, 20.96], [1.31, 5.5, 20.36], [2.65, 7.69, 20.36], [0.08, 7.76, 20.36], [-1.34, 6.98, 20.96], [1.34, 3.87, 23.28], [0.01, 1.55, 23.28], [2.69, 1.56, 23.28], [-2.7, 6.2, 23.28], [-4.02, 3.88, 23.28], [-1.34, 3.89, 23.28], [5.37, 6.2, 23.28], [4.04, 3.88, 23.28], [6.72, 3.89, 23.28], [1.34, 8.53, 23.28], [0.01, 6.2, 23.28], [2.69, 6.22, 23.28], [0.02, 0.01, 13.44], [1.47, 3.8, 13.79], [0.05, 1.68, 13.8], [2.59, 1.52, 13.8], [-1.33, 2.33, 14.8], [1.37, 2.33, 15.04], [-1.31, 0.88, 16.0], [-0.06, 3.07, 15.96], [-2.56, 3.06, 16.03], [0.02, 0.01, 16.92], [-1.34, 2.33, 17.4], [0.03, 1.45, 18.19], [2.78, 1.63, 18.19], [1.25, 3.92, 18.18], [1.35, 2.33, 19.24], [0.0, 0.0, 19.49], [-3.95, 2.36, 13.45], [-2.58, 6.12, 13.8], [-3.96, 3.99, 13.91], [-1.43, 3.86, 13.81], [-5.34, 4.65, 14.79], [-2.69, 4.65, 15.07], [-5.37, 3.21, 16.0], [-4.11, 5.41, 16.0], [-6.62, 5.38, 15.97], [-4.02, 2.34, 16.92], [-5.36, 4.66, 17.4], [-4.0, 3.78, 18.2], [-1.25, 3.96, 18.19], [-2.78, 6.25, 18.19], [-2.68, 4.66, 19.24], [-4.03, 2.33, 19.5], [4.05, 2.34, 13.44], [5.47, 6.12, 13.91], [4.09, 4.01, 13.8], [6.62, 3.86, 13.79], [2.72, 4.67, 14.78], [5.39, 4.69, 15.05], [2.71, 3.21, 15.96], [3.95, 5.39, 16.0], [1.43, 5.38, 15.95], [4.04, 2.34, 16.92], [2.7, 4.66, 17.39], [4.06, 3.77, 18.19], [6.81, 3.95, 18.19], [5.28, 6.24, 18.2], [5.38, 4.66, 19.24], [4.03, 2.33, 19.49], [0.04, 4.67, 13.5], [1.46, 8.46, 13.8], [0.06, 6.35, 13.8], [2.62, 6.2, 13.8], [-1.33, 7.0, 14.78], [1.37, 7.0, 15.04], [-1.32, 5.54, 15.97], [-0.07, 7.73, 15.97], [-2.59, 7.72, 15.97], [0.02, 4.66, 16.91], [-1.33, 6.99, 17.39], [0.03, 6.11, 18.18], [2.78, 6.28, 18.19], [1.25, 8.58, 18.19], [1.35, 6.98, 19.24], [0.0, 4.66, 19.49], [-1.36, 0.78, 0.54], [-2.69, 3.09, 0.54], [-0.02, 3.09, 0.54], [-0.03, -0.01, 2.71], [-1.37, 2.32, 2.73], [1.32, 2.31, 2.71], [-2.71, 1.53, 4.91], [-0.03, 1.53, 4.93], [2.66, 1.54, 4.92], [-1.39, 0.76, 7.14], [-2.72, 3.08, 7.09], [-0.04, 3.09, 7.13], [-0.06, -0.02, 9.35], [-1.43, 2.27, 9.34], [1.28, 2.3, 9.32], [-0.03, 1.6, 11.49], [2.62, 1.5, 11.49], [-5.39, 3.11, 0.54], [-6.72, 5.42, 0.54], [-4.06, 5.42, 0.54], [-4.05, 2.32, 2.71], [-5.4, 4.64, 2.72], [-2.71, 4.64, 2.71], [-6.76, 3.87, 4.9], [-4.06, 3.87, 4.91], [-1.37, 3.86, 4.91], [-5.45, 3.11, 7.05], [-6.77, 5.42, 7.12], [-4.07, 5.4, 7.14], [-4.2, 2.23, 9.11], [-5.43, 4.62, 9.31], [-2.78, 4.61, 9.33], [-6.63, 3.85, 11.48], [-1.38, 3.86, 11.55], [2.68, 3.11, 0.54], [1.34, 5.42, 0.54], [4.0, 5.42, 0.54], [4.01, 2.31, 2.71], [2.66, 4.64, 2.73], [5.35, 4.64, 2.7], [1.31, 3.86, 4.93], [4.0, 3.85, 4.9], [6.69, 3.86, 4.92], [2.64, 3.07, 7.13], [1.31, 5.41, 7.13], [4.0, 5.36, 7.05], [3.98, 2.29, 9.35], [2.65, 4.6, 9.31], [5.32, 4.63, 9.3], [1.41, 3.84, 11.5], [4.06, 3.98, 11.48], [6.64, 3.85, 11.49], [-1.36, 5.44, 0.54], [-2.69, 7.74, 0.54], [-0.03, 7.75, 0.54], [-0.02, 4.64, 2.71], [-1.37, 6.97, 2.73], [1.32, 6.97, 2.71], [-2.72, 6.19, 4.93], [-0.03, 6.19, 4.93], [2.65, 6.19, 4.9], [-1.37, 5.4, 7.13], [-2.72, 7.72, 7.12], [-0.06, 7.74, 7.13], [-0.04, 4.63, 9.35], [-1.4, 6.94, 9.33], [1.27, 6.98, 9.29], [-2.67, 6.15, 11.49], [0.01, 6.28, 11.5], [2.79, 6.27, 11.5], [-3.24, 2.78, 11.0]]}, "run_times": ["search for forms and paths on the learned potential PET-MAD, 15 runs (107 to 165 atoms): 2 to 1,199 s each on 8 vCPUs (AMD EPYC, Intel Xeon).", "search for forms and paths on the learned potential PET-MAD, 3 runs (163 to 165 atoms): 2 to 1,045 s each on 16 vCPUs (Intel Xeon).", "r²SCAN relaxations of forms, paths and saddles in the DFT code, 20 runs (163 to 165 atoms): 466 to 1,531 s each on 16 vCPUs (AMD EPYC, Intel Xeon, Intel Xeon 6975P-C, Intel Xeon Platinum 8488C).", "r²SCAN single point, with a search for lower electronic states, in the DFT code, 20 runs (107 to 165 atoms): 39 to 138 s each on one H100.", "PBEsol stresses of the perfect crystal, for its lattice, in the DFT code (1 atoms): 6 s on 16 vCPUs (AMD EPYC).", "PBEsol single point, with a search for lower electronic states, in the DFT code, 17 runs (107 to 165 atoms): 22 to 38 s each on one H100.", "RPBE stresses of the perfect crystal, for its lattice, in the DFT code (1 atoms): 5 s on 16 vCPUs (AMD EPYC).", "RPBE single point, with a search for lower electronic states, in the DFT code, 18 runs (107 to 165 atoms): 24 to 50 s each on one H100.", "r²SCAN single point, with a search for lower electronic states, in the DFT code, in which at least one calculation stopped for want of memory, 10 runs (163 to 165 atoms): 1,496 to 7,681 s each on 16 vCPUs (AMD EPYC, AMD EPYC 9755, Intel Xeon).", "PBEsol single point, with a search for lower electronic states, in the DFT code (163 atoms): 516 s on 16 vCPUs (AMD EPYC).", "r²SCAN single point, with a search for lower electronic states, in the DFT code, 2 runs (108 to 164 atoms): 37 to 96 s each on one H200.", "PBEsol single point, with a search for lower electronic states, in the DFT code (164 atoms): 34 s on one H200.", "RPBE single point, with a search for lower electronic states, in the DFT code (164 atoms): 40 s on one H200.", "r²SCAN relaxations of forms, paths and saddles in the DFT code, 4 runs (107 to 108 atoms): 339 to 690 s each on 8 vCPUs (AMD EPYC, Intel Xeon)."]}